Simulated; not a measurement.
{"material": "Pnnm CrB₄(001) on F-43m GaSb(110)", "family": "metals on semiconductors and insulators", "design": {"substrate": "GaSb", "film": "CrB4", "fit": 1}, "method": "One abrupt interface between two stoichiometric slabs in vacuum, at 0 K, with the film strained to the substrate. Indices are on the axes of each space group's standard setting. Each crystal was relaxed beforehand in r²SCAN+rVV10 in VASP. The learned potential PET-MAD ranked its faces and endings, and with D3 chose the arrangement, and but for magnetic metals and some other magnets set the film's thinning and inner displacements and each slab's far face, which DFT holds as they are. r²SCAN+rVV10 in our DFT code (PAW, 480 eV, dipole correction) relaxed up to 6 Å on each side of the interface, and the same atoms of each slab alone, for up to three pairs of endings. The values are those of the pair with the highest work of separation less the cost of its two cuts, which is the potential's less what the bare slabs gain in DFT. Band edges are those of the unstrained bulk crystals in HSE06, plus any spin–orbit shift from r²SCAN in VASP, lined up by the atoms' potentials in each slab's middle, and followed to the interface along any field there.", "check_against_measurements": {"summary": "The barriers were compared with published measurements on 249 pairs, whatever face was measured and with a pair's two barriers related by its measured gap, and were 0.45 eV off for electrons and 0.53 for holes (root mean square), with the largest misses on wide gaps. Their differences between two substrates under one metal beat predicting none, though for electrons only narrowly without the gaps of over 5 eV, but those between two metals on one substrate didn't: they were 0.44 eV off against 0.38, though 70% of those measured at 0.2 eV or more had the right sign. The works were compared with those of 62 pairs, mostly from liquid drops on ceramics or glass and then raised by 28% (the median by which the solid metals' calculated surface energies exceed their liquids' measured surface tensions), and were 0.76 J/m² too high on average, most of all on nitrides, SiC and diamond, and their differences were worse than predicting none (1.04 against 0.54 J/m²). The dipole is unchecked. Where two metals' barriers were calculated to differ by 0.65 eV or more, the measured difference was typically a third of that, so a ranking of metals is the calculation's, and may not hold in real contacts. The 25 electron barriers that were calculated at 0.6 eV or less, with 1.5 eV or more for holes, were 0.5 eV too low on average. About a fifth of the library was added after this comparison: most of its magnets, ordered alloys and semimetals, every crystal of over 24 atoms, and those with Pr, Nd or a noble gas. Eleven electron barriers with those metals, seven of them Cr's, were then 0.77 eV off, or 0.43 without Cr on BN, which was 2.2 eV too low. Three more were stopped unfinished.", "properties": {"electron barrier": {"bar": "missed, with an error in a change of substrate of 0.63 eV, against a bar of 0.40 and 1.31 for predicting no change", "least_change_taken_as_resolved": "0.65 eV"}, "hole barrier": {"bar": "missed, with an error in a change of substrate of 0.80 eV, against a bar of 0.40 and 1.71 for predicting no change", "least_change_taken_as_resolved": "0.8 eV"}}, "failed": {"a barrier's change between two metals on one substrate": "an error of 0.44 eV, against a bar of 0.40 and 0.38 for predicting no change", "work of separation": "an error in a change of 1.04 J/m², against a bar of 0.45 and 0.54 for predicting no change"}}, "known_limit": "Against measurements of liquid metals on crystals with a gap, this method's works of separation did worse than predicting no change. They are those of ideal, clean faces, and can be many times the measured ones, above all on diamond, SiC and nitrides. Our DFT code often warns that a k-mesh, which is shifted off Γ, lacks the crystal's symmetry. For 107 bulk crystals with that warning, the HSE06 gaps were within 0.1 eV of VASP's. Its effect on the slabs is untested.", "warnings": ["Nothing tests how far the two crystals would react in time, or whether this interface could be grown. Other faces, endings or oxygen contents can give very different values."], "caution": "Some of these results are doubtful; see the notes after them.", "substrate": {"formula": "GaSb", "space_group": "F-43m", "lattice_lengths_A": [6.11, 6.11, 6.11], "face": "(110)", "cells_in_the_ending": 1, "outer_planes_before_relaxing": "GaSb, GaSb at 2.2 Å", "on_the_relaxed_bare_face": "each element's outermost atom lies at a depth of 0.0 Å for Sb and 0.8 Å for Ga", "hse06_gap_eV": 0.61, "r2scan_rvv10_gap_without_spin_orbit_coupling_eV": 0.49, "spin_orbit_coupling_included": true, "bare_ionisation_energy_eV": 4.57, "bare_electron_affinity_eV": 3.96}, "film": {"formula": "CrB4", "space_group": "Pnnm", "lattice_lengths_A": [4.706, 5.452, 2.845], "face": "(001)", "cells_in_the_ending": 1, "outer_planes_before_relaxing": "CrB₄, CrB₄ at 1.4 Å, CrB₄ at 2.8 Å", "on_the_relaxed_bare_face": "each element's outermost atom lies at a depth of 0.0 Å for B and 0.1 Å for Cr", "note": "The lattice lengths are the unstrained crystal's, and the bare levels the strained film's.", "bare_work_function_eV": 4.74}, "fit": "4 cells of CrB₄(001) on 4 of GaSb(110), with [110] along [1-1-2], in 105.6 Å² and 228 atoms; the film is strained by +4.1% and −1.2% in the plane and −0.3% along its normal", "values": {"electron_barrier_eV": 0.45, "hole_barrier_eV": 0.16, "work_of_separation_J_per_m2": 1.79, "shortest_distance_across_A": 2.12, "interface_dipole_eV": 0.33}, "standard_errors": {}, "definitions": {"electron_barrier_eV": "The substrate's conduction edge less the Fermi level.", "hole_barrier_eV": "The Fermi level less the substrate's valence edge.", "work_of_separation_J_per_m2": "The energy to part the interface into two relaxed slabs, with the film still strained.", "shortest_distance_across_A": "The shortest distance between an atom of the substrate and one of the film.", "interface_dipole_eV": "How far joining raises the film's levels against the substrate's, from where a common vacuum level puts them."}, "search": ["the learned potential PET-MAD, with D3's dispersion, relaxed 32 placings, and has a work of separation of 1.64 J/m² for this one", "GaSb ends, before relaxing and in one cell of its face, in GaSb, GaSb at 2.2 Å", "CrB₄ ends, before relaxing and in one cell of its face, in CrB₄, CrB₄ at 1.4 Å, CrB₄ at 2.8 Å"], "other_endings": [], "bonding": "shortest distance across 2.12 Å (B–Ga, the film's atom first); contacts within 1.17 times their covalent radii and 0.7 Å of both atoms' shortest: B–Ga 4.7 per nm² at 2.12–2.38 Å, B–Sb 4.7 per nm² at 2.29–2.59 Å, Cr–Ga 2.8 per nm² at 2.50–2.63 Å, Cr–Sb 4.7 per nm² at 2.67–2.87 Å", "structure": {"cell_A": [[4.32, 6.11, 0.0], [-12.961, 6.11, 0.0], [0.0, 0.0, 46.08]], "symbols": "Ga Sb Ga Sb Ga Sb Ga Sb Ga Sb Ga Sb Ga Sb Ga Sb Ga Sb Ga Sb Ga Sb Ga Sb Ga Sb Ga Sb Ga Sb Ga Sb Ga Sb Ga Sb Ga Sb Ga Sb Ga Sb Ga Sb Ga Sb Ga Sb Ga Sb Ga Sb Ga Sb Ga Sb Ga Sb Ga Sb Ga Sb Ga Sb Ga Sb Ga Sb Ga Sb Ga Sb Ga Sb Ga Sb Ga Sb Ga Sb Ga Sb Ga Sb Ga Sb Ga Sb Cr B B B B Cr B B B B Cr B B B B Cr B B B B Cr B B B B Cr B B B B Cr B B B B Cr B B B B Cr B B B B Cr B B B B Cr B B B B Cr B B B B Cr B B B B Cr B B B B Cr B B B B Cr B B B B Cr B B B B Cr B B B B Cr B B B B Cr B B B B Cr B B B B Cr B B B B Cr B B B B Cr B B B B Cr B B B B Cr B B B B Cr B B B B Cr B B B B", "substrate_atoms": 88, "positions_from_the_learned_potential_A": [[-4.33, 6.57, 7.77], [-6.49, 7.85, 6.99], [-6.48, 9.14, 9.32], [-8.64, 4.57, 9.45], [-8.64, 6.12, 11.59], [-6.48, 7.66, 11.56], [-6.48, 9.16, 13.74], [-8.64, 10.69, 13.74], [-8.64, 6.11, 15.9], [-6.48, 7.64, 15.9], [-6.48, 9.16, 18.06], [-8.64, 10.69, 18.06], [-8.64, 6.11, 20.22], [-6.48, 7.64, 20.22], [-6.48, 9.16, 22.38], [-8.64, 10.69, 22.38], [-8.69, 6.1, 24.59], [-6.5, 7.6, 24.54], [-6.48, 9.14, 26.7], [-8.59, 10.72, 26.62], [-8.54, 4.84, 29.59], [-6.89, 7.18, 28.64], [-0.01, 6.57, 7.77], [-2.17, 7.85, 6.99], [-2.16, 9.14, 9.32], [-4.32, 4.57, 9.45], [-4.32, 6.12, 11.59], [-2.16, 7.66, 11.56], [-6.48, 3.05, 13.74], [-8.64, 4.58, 13.74], [-4.32, 6.11, 15.9], [-2.16, 7.64, 15.9], [-2.16, 9.16, 18.06], [-8.64, 4.58, 18.06], [-4.32, 6.11, 20.22], [-2.16, 7.64, 20.22], [-6.48, 3.05, 22.38], [-8.64, 4.58, 22.38], [-4.34, 6.08, 24.54], [-2.17, 7.58, 24.48], [-2.27, 9.17, 26.55], [-8.68, 4.6, 26.82], [-4.29, 5.71, 28.87], [-2.49, 7.66, 28.7], [-8.65, 6.57, 7.77], [-10.81, 7.85, 6.99], [-10.8, 9.14, 9.32], [-8.64, 10.68, 9.45], [0.0, 0.01, 11.59], [-10.8, 7.66, 11.56], [-10.8, 9.16, 13.74], [0.0, 4.58, 13.74], [0.0, 0.0, 15.9], [-10.8, 7.64, 15.9], [2.16, 3.05, 18.06], [0.0, 4.58, 18.06], [0.0, 0.0, 20.22], [-10.8, 7.64, 20.22], [-10.8, 9.16, 22.38], [0.0, 4.58, 22.38], [-12.92, 6.16, 24.49], [-10.8, 7.71, 24.57], [2.17, 3.23, 26.7], [0.01, 4.72, 26.82], [-12.71, 6.1, 28.77], [-10.42, 7.51, 28.55], [-0.01, 0.46, 7.77], [-2.17, 1.74, 6.99], [-2.16, 3.03, 9.32], [0.0, 4.57, 9.45], [0.0, 6.12, 11.59], [-2.16, 1.55, 11.56], [-2.16, 3.05, 13.74], [-4.32, 4.58, 13.74], [-0.0, 6.11, 15.9], [-2.16, 1.53, 15.9], [-2.16, 3.05, 18.06], [-4.32, 4.58, 18.06], [-0.0, 6.11, 20.22], [-2.16, 1.53, 20.22], [-2.16, 3.05, 22.38], [-4.32, 4.58, 22.38], [0.02, 6.1, 24.56], [-2.13, 1.52, 24.55], [-2.06, 3.05, 26.71], [-4.34, 4.43, 26.61], [-0.14, 6.47, 28.87], [-2.08, 1.85, 29.13], [3.14, 5.74, 39.08], [1.21, 4.51, 39.0], [-12.22, 6.97, 39.0], [-0.28, 3.76, 39.09], [-10.72, 7.72, 39.09], [0.97, 2.69, 37.77], [-9.84, 8.6, 37.86], [-1.17, 2.88, 37.86], [-0.53, 1.18, 37.84], [2.48, 4.19, 37.84], [3.13, 5.74, 36.37], [1.3, 4.44, 36.39], [0.65, 0.93, 36.39], [-0.29, 3.67, 36.38], [-10.72, 7.81, 36.38], [0.97, 2.69, 34.99], [-9.83, 8.58, 34.99], [-1.18, 2.91, 34.99], [-0.51, 1.18, 34.99], [2.46, 4.19, 34.99], [3.13, 5.74, 33.59], [1.32, 4.44, 33.58], [0.65, 0.93, 33.59], [-0.29, 3.7, 33.6], [-10.71, 7.82, 33.59], [0.98, 2.7, 32.21], [-9.82, 8.58, 32.09], [-1.16, 2.93, 32.17], [-0.57, 1.22, 32.19], [2.48, 4.2, 32.1], [3.15, 5.84, 30.83], [1.23, 4.49, 30.92], [-12.24, 7.0, 31.1], [-0.28, 3.72, 30.86], [-10.75, 7.76, 30.82], [-3.34, 8.79, 39.08], [-5.27, 7.57, 39.0], [-5.74, 3.91, 39.0], [-6.77, 6.81, 39.09], [-4.24, 4.67, 39.09], [-5.51, 5.74, 37.77], [-3.36, 5.54, 37.86], [-7.65, 5.94, 37.86], [-7.01, 4.24, 37.84], [-4.0, 7.24, 37.84], [-3.35, 8.8, 36.37], [-5.18, 7.5, 36.39], [-5.83, 3.99, 36.39], [-6.77, 6.73, 36.38], [-4.24, 4.75, 36.38], [-5.51, 5.74, 34.99], [-3.35, 5.52, 34.99], [-7.67, 5.96, 34.99], [-6.99, 4.24, 34.99], [-4.02, 7.25, 34.99], [-3.35, 8.79, 33.6], [-5.16, 7.49, 33.59], [-5.83, 3.99, 33.59], [-6.77, 6.75, 33.6], [-4.23, 4.75, 33.59], [-5.5, 5.75, 32.25], [-3.37, 5.49, 32.1], [-7.65, 5.96, 32.18], [-7.01, 4.25, 32.18], [-3.97, 7.23, 32.14], [-3.35, 8.87, 30.88], [-5.23, 7.58, 30.99], [-5.79, 3.95, 30.94], [-6.72, 6.81, 31.0], [-4.27, 4.71, 30.7], [-2.26, 4.21, 39.08], [-4.19, 2.99, 39.0], [-0.34, 5.44, 39.0], [-1.37, 8.34, 39.09], [1.16, 6.19, 39.09], [-0.11, 7.27, 37.77], [2.04, 7.07, 37.86], [-2.25, 7.47, 37.86], [-1.61, 5.77, 37.84], [-2.92, 2.66, 37.84], [-2.27, 4.22, 36.37], [-4.1, 2.91, 36.39], [-0.43, 5.51, 36.39], [-1.37, 8.26, 36.38], [1.16, 6.28, 36.38], [-0.11, 7.27, 34.99], [2.05, 7.05, 34.99], [-2.26, 7.49, 34.99], [-1.59, 5.76, 34.99], [-2.94, 2.67, 34.99], [-2.26, 4.22, 33.59], [-4.1, 2.91, 33.6], [-0.46, 5.53, 33.58], [-1.38, 8.25, 33.59], [1.15, 6.26, 33.59], [-0.12, 7.27, 32.23], [2.0, 7.03, 32.18], [-2.24, 7.48, 32.13], [-1.61, 5.75, 32.09], [-2.92, 2.65, 32.16], [-2.27, 4.11, 30.84], [-4.16, 2.98, 30.96], [-0.4, 5.44, 30.8], [-1.36, 8.33, 30.84], [1.12, 6.21, 30.82], [-8.75, 7.27, 39.08], [-10.67, 6.04, 39.0], [-6.82, 8.49, 39.0], [-7.85, 11.4, 39.09], [-5.32, 9.25, 39.09], [-6.59, 10.32, 37.77], [-4.44, 10.13, 37.86], [-8.73, 10.52, 37.86], [-8.09, 8.82, 37.84], [-9.4, 5.72, 37.84], [-8.75, 7.27, 36.37], [-10.58, 5.97, 36.39], [-6.91, 8.57, 36.39], [-7.85, 11.31, 36.38], [-5.32, 9.34, 36.38], [-6.59, 10.32, 34.99], [-4.43, 10.11, 34.99], [-8.75, 10.54, 34.99], [-8.07, 8.82, 34.99], [-9.42, 5.72, 34.99], [-8.75, 7.28, 33.58], [-10.58, 5.97, 33.59], [-6.95, 8.58, 33.57], [-7.86, 11.3, 33.58], [-5.33, 9.31, 33.6], [-6.59, 10.32, 32.22], [-4.45, 10.1, 32.21], [-8.74, 10.53, 32.09], [-8.08, 8.82, 32.09], [-9.4, 5.7, 32.19], [-8.76, 7.17, 30.7], [-10.63, 5.98, 30.97], [-6.8, 8.52, 30.88], [-7.86, 11.39, 30.82], [-5.3, 9.31, 30.84]], "relaxed_positions_A": [[-4.33, 6.57, 7.77], [-6.49, 7.85, 6.99], [-6.48, 9.14, 9.32], [-8.64, 4.57, 9.45], [-8.64, 6.12, 11.59], [-6.48, 7.66, 11.56], [-6.48, 9.16, 13.74], [-8.64, 10.69, 13.74], [-8.64, 6.11, 15.9], [-6.48, 7.64, 15.9], [-6.48, 9.16, 18.06], [-8.64, 10.69, 18.06], [-8.64, 6.11, 20.22], [-6.48, 7.64, 20.22], [-6.48, 9.16, 22.38], [-8.64, 10.69, 22.38], [-8.68, 6.1, 24.58], [-6.48, 7.58, 24.53], [-6.45, 9.14, 26.65], [-8.61, 10.67, 26.53], [-8.46, 4.88, 29.53], [-6.78, 7.3, 28.69], [-0.01, 6.57, 7.77], [-2.17, 7.85, 6.99], [-2.16, 9.14, 9.32], [-4.32, 4.57, 9.45], [-4.32, 6.12, 11.59], [-2.16, 7.66, 11.56], [-6.48, 3.05, 13.74], [-8.64, 4.58, 13.74], [-4.32, 6.11, 15.9], [-2.16, 7.64, 15.9], [-2.16, 9.16, 18.06], [-8.64, 4.58, 18.06], [-4.32, 6.11, 20.22], [-2.16, 7.64, 20.22], [-6.48, 3.05, 22.38], [-8.64, 4.58, 22.38], [-4.32, 6.06, 24.54], [-2.17, 7.57, 24.48], [-2.23, 9.13, 26.57], [-8.65, 4.59, 26.8], [-4.35, 5.71, 28.88], [-2.49, 7.66, 28.74], [-8.65, 6.57, 7.77], [-10.81, 7.85, 6.99], [-10.8, 9.14, 9.32], [-8.64, 10.68, 9.45], [0.0, 0.01, 11.59], [-10.8, 7.66, 11.56], [-10.8, 9.16, 13.74], [0.0, 4.58, 13.74], [0.0, 0.0, 15.9], [-10.8, 7.64, 15.9], [2.16, 3.05, 18.06], [0.0, 4.58, 18.06], [0.0, 0.0, 20.22], [-10.8, 7.64, 20.22], [-10.8, 9.16, 22.38], [0.0, 4.58, 22.38], [-12.92, 6.16, 24.47], [-10.79, 7.7, 24.56], [2.15, 3.16, 26.71], [0.01, 4.68, 26.8], [-12.79, 5.86, 28.78], [-10.5, 7.41, 28.58], [-0.01, 0.46, 7.77], [-2.17, 1.74, 6.99], [-2.16, 3.03, 9.32], [0.0, 4.57, 9.45], [0.0, 6.12, 11.59], [-2.16, 1.55, 11.56], [-2.16, 3.05, 13.74], [-4.32, 4.58, 13.74], [0.0, 6.11, 15.9], [-2.16, 1.53, 15.9], [-2.16, 3.05, 18.06], [-4.32, 4.58, 18.06], [0.0, 6.11, 20.22], [-2.16, 1.53, 20.22], [-2.16, 3.05, 22.38], [-4.32, 4.58, 22.38], [0.01, 6.08, 24.56], [-2.15, 1.51, 24.53], [-2.06, 3.0, 26.7], [-4.32, 4.42, 26.61], [-0.14, 6.43, 28.85], [-2.12, 1.86, 29.17], [3.14, 5.79, 39.13], [1.21, 4.56, 39.05], [-12.22, 7.02, 39.05], [-0.28, 3.81, 39.14], [-10.72, 7.77, 39.14], [0.98, 2.74, 37.82], [-9.84, 8.65, 37.91], [-1.17, 2.93, 37.91], [-0.53, 1.23, 37.89], [2.48, 4.24, 37.89], [3.14, 5.79, 36.42], [1.3, 4.49, 36.44], [0.65, 0.98, 36.44], [-0.29, 3.72, 36.43], [-10.72, 7.86, 36.43], [0.97, 2.74, 35.04], [-9.83, 8.63, 35.04], [-1.18, 2.95, 35.04], [-0.51, 1.23, 35.04], [2.46, 4.24, 35.04], [3.13, 5.78, 33.63], [1.33, 4.48, 33.62], [0.65, 0.99, 33.62], [-0.29, 3.75, 33.63], [-10.71, 7.87, 33.61], [0.99, 2.75, 32.21], [-9.81, 8.62, 32.11], [-1.18, 2.95, 32.22], [-0.57, 1.26, 32.22], [2.5, 4.25, 32.14], [3.16, 5.88, 30.89], [1.22, 4.55, 30.99], [-12.24, 7.05, 31.06], [-0.29, 3.78, 30.93], [-10.73, 7.79, 30.82], [-3.34, 8.84, 39.13], [-5.27, 7.62, 39.05], [-5.74, 3.96, 39.05], [-6.76, 6.86, 39.14], [-4.24, 4.71, 39.14], [-5.5, 5.79, 37.82], [-3.36, 5.59, 37.91], [-7.65, 5.99, 37.91], [-7.01, 4.29, 37.89], [-4.0, 7.29, 37.89], [-3.34, 8.85, 36.42], [-5.18, 7.55, 36.44], [-5.83, 4.04, 36.44], [-6.77, 6.78, 36.43], [-4.24, 4.8, 36.43], [-5.51, 5.79, 35.04], [-3.35, 5.57, 35.04], [-7.66, 6.01, 35.04], [-6.99, 4.28, 35.04], [-4.02, 7.3, 35.04], [-3.35, 8.84, 33.64], [-5.15, 7.53, 33.62], [-5.83, 4.04, 33.64], [-6.76, 6.8, 33.63], [-4.23, 4.79, 33.63], [-5.5, 5.77, 32.26], [-3.35, 5.54, 32.13], [-7.69, 5.96, 32.23], [-7.01, 4.28, 32.24], [-3.96, 7.27, 32.18], [-3.33, 8.93, 30.92], [-5.25, 7.62, 31.01], [-5.83, 4.01, 30.94], [-6.74, 6.88, 31.1], [-4.28, 4.73, 30.76], [-2.26, 4.26, 39.13], [-4.19, 3.04, 39.05], [-0.34, 5.49, 39.05], [-1.36, 8.39, 39.14], [1.16, 6.24, 39.14], [-0.1, 7.32, 37.82], [2.04, 7.12, 37.91], [-2.25, 7.52, 37.91], [-1.61, 5.82, 37.89], [-2.92, 2.71, 37.89], [-2.26, 4.27, 36.42], [-4.1, 2.96, 36.44], [-0.43, 5.56, 36.44], [-1.37, 8.31, 36.43], [1.16, 6.33, 36.43], [-0.11, 7.32, 35.04], [2.05, 7.1, 35.04], [-2.26, 7.54, 35.04], [-1.59, 5.81, 35.04], [-2.94, 2.72, 35.04], [-2.26, 4.27, 33.62], [-4.09, 2.95, 33.63], [-0.47, 5.59, 33.61], [-1.38, 8.3, 33.62], [1.14, 6.31, 33.62], [-0.12, 7.33, 32.23], [2.02, 7.1, 32.22], [-2.25, 7.54, 32.16], [-1.61, 5.8, 32.13], [-2.93, 2.7, 32.22], [-2.28, 4.15, 30.87], [-4.14, 2.98, 30.93], [-0.38, 5.5, 30.82], [-1.37, 8.37, 30.81], [1.14, 6.25, 30.8], [-8.74, 7.32, 39.13], [-10.67, 6.09, 39.05], [-6.82, 8.54, 39.05], [-7.84, 11.45, 39.14], [-5.32, 9.3, 39.14], [-6.58, 10.37, 37.82], [-4.44, 10.18, 37.91], [-8.73, 10.57, 37.91], [-8.09, 8.87, 37.89], [-9.4, 5.77, 37.89], [-8.75, 7.32, 36.42], [-10.58, 6.02, 36.44], [-6.91, 8.62, 36.44], [-7.85, 11.36, 36.43], [-5.32, 9.39, 36.43], [-6.59, 10.37, 35.04], [-4.43, 10.15, 35.04], [-8.74, 10.59, 35.04], [-8.07, 8.87, 35.04], [-9.42, 5.77, 35.04], [-8.75, 7.33, 33.62], [-10.58, 6.01, 33.63], [-6.95, 8.65, 33.6], [-7.86, 11.36, 33.62], [-5.33, 9.36, 33.63], [-6.59, 10.38, 32.21], [-4.43, 10.16, 32.25], [-8.74, 10.59, 32.12], [-8.07, 8.86, 32.12], [-9.4, 5.76, 32.21], [-8.74, 7.19, 30.76], [-10.64, 6.01, 30.98], [-6.8, 8.59, 30.88], [-7.85, 11.42, 30.82], [-5.28, 9.35, 30.84]], "largest_force_eV_per_A": 0.051}, "notes_on_the_results": {"warnings": ["The joined cell has rearranged, moving an atom of Ga in GaSb by 1.4 Å, and another search could end elsewhere."]}, "run_times": ["structure search with the learned potential PET-MAD and D3 (228 atoms): 534 s on 16 vCPUs (AMD EPYC).", "r²SCAN+rVV10 potentials and edges of a bulk crystal in our DFT code (2 atoms): 4 s on 16 vCPUs (AMD EPYC).", "HSE06 band edges of a bulk crystal in our DFT code (2 atoms): 8 s on 16 vCPUs (AMD EPYC).", "r²SCAN+rVV10 relaxation of a slab in our DFT code, 3 runs (88 to 228 atoms): 78 to 849 s each on 16 vCPUs (AMD EPYC, Intel Xeon).", "r²SCAN+rVV10 single point of a slab in our DFT code, 3 runs (88 to 228 atoms): 52 to 565 s each on 16 vCPUs (Intel Xeon)."]}